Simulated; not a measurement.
{"material": "perovskite SrTiO₃ with 1 Y for Sr and 1 Al for Ti in 8 formula units, with its cations in a quasi-random order, stress-free", "wanted": "its energy against competing phases", "series": ["perovskite SrTiO₃ with 1 M for Sr and 1 Al for Ti in 8 formula units, with its cations in a quasi-random order, stress-free: M changes", "perovskite SrTiO₃ with n times 1 Y for Sr and 1 Al for Ti, with its cations in a quasi-random order, stress-free: the share changes", "perovskite ATiO₃ with 1 Y for A and 1 Al for Ti in 8 formula units, with its cations in a quasi-random order, stress-free: A changes"], "method": "Plane-wave PAW DFT in VASP 6.6.1 (a patched build, r10), at 0 K and without spin, in a neutral periodic cell, Sr₇YTi₇AlO₂₄. It has a cutoff of 600 eV, mostly the GW potentials, a correction for Pulay stress, and 8 k-points, moved a quarter of a step off Γ. Its cations' order is the one in that cell whose pair correlations are nearest to a random alloy's. The learned potential PET-MAD searched for distortions from 34 shaken starts, and PBEsol relaxed its lowest 3 minima and went on from the lowest. Each functional relaxed the atoms and the lattice itself, and went on downhill wherever a vibration at Γ was unstable, alone or with a strain, whose stiffness was taken from the learned potential. So only distortions with this cell's period were tried. Each other phase has its own search and relaxations, in a cell and on a k-mesh of its own. HSE06's energies are for the r²SCAN+rVV10 structures, as PBEsol's on a fine k-mesh plus the hybrid's change from it on a coarse one.", "definitions": "A formula unit is that of the undoped host, SrTiO₃, with its share of any added or missing atoms. Energies have no zero-point or thermal part, and no surfaces. A cell's framework is the bonds of the cations on Ti's sites, up to 1.3 times each one's mean length. The cell counts as its phase while it keeps most of the ideal framework's bonds, gains few others, and keeps roughly its shape, so it may be tilted, distorted, or rebuilt around a dopant. Coordinations are Hoppe's effective ones. Other compounds of these elements, which weren't tried, may lie lower.", "known_errors": ["These energies have no check against measurements for such oxides.", "In four cases, finer k-meshes moved these energies by up to 1.5 meV per formula unit (6% of that difference), and HSE06's by up to 4 meV (1% of that one).", "A doped cell is one arrangement, and not an average over them. So the arrangement, and the cell's shape, can decide the sign of a change, and of a trend with the share.", "The learned potential slightly favours polar forms. Of the first 135 cells that were searched again from another seed, two ended lower, by 1 and 4 meV per formula unit. "], "a_formula_unit_could_split_into": {"perovskite SrTiO₃": 0.875, "perovskite YAlO₃": 0.125}, "its energy over the compounds into which it could split, in meV per formula unit": {"r²SCAN+rVV10": 104.5, "PBEsol": 92.1, "LDA": 88.6, "HSE06": 108.5, "methods_agree_on_the_sign": "yes"}, "each_phase_in_r²SCAN+rVV10": {"perovskite": {"space_group": "P1", "a_b_c_A": [3.862, 3.87, 3.879], "volume_per_formula_unit_A3": 57.98, "mean_bond_A_and_coordination": {"Sr": [2.695, 10.8], "Y": [2.497, 8.7], "Ti": [1.949, 5.9], "Al": [1.925, 6.0]}, "framework's_bonds": {"ideal": 48, "lost": 0, "new": 0}, "largest_shift_from_an_ideal_site_A": 0.47, "HSE06_gap_eV": 3.66}, "perovskite SrTiO₃": {"space_group": "Cc", "a_b_c_A": [3.899, 3.899, 3.894], "volume_per_formula_unit_A3": 59.2, "mean_bond_A_and_coordination": {"Sr": [2.743, 11.7], "Ti": [1.949, 5.9]}, "framework's_bonds": {"ideal": 24, "lost": 0, "new": 0}, "largest_shift_from_an_ideal_site_A": 0.13, "HSE06_gap_eV": 3.49}, "perovskite YAlO₃": {"space_group": "Pnma", "a_b_c_A": [3.705, 3.705, 3.681], "volume_per_formula_unit_A3": 50.53, "mean_bond_A_and_coordination": {"Y": [2.368, 7.5], "Al": [1.902, 6.0]}, "framework's_bonds": {"ideal": 24, "lost": 0, "new": 0}, "largest_shift_from_an_ideal_site_A": 0.45, "HSE06_gap_eV": 7.38}}, "run_times": ["a search with the learned potential PET-MAD, 3 runs (20 to 40 atoms): 88 to 219 s each on 16 vCPUs (AMD EPYC).", "PBEsol relaxation in VASP, 4 runs (40 atoms): 290 to 578 s each on 32 vCPUs (AMD EPYC).", "PBEsol forces on displaced atoms in VASP, 13 runs (40 atoms): 1,141 to 2,331 s each on 32 vCPUs (AMD EPYC, Intel Xeon).", "r²SCAN+rVV10 relaxation in VASP (40 atoms): 1,286 s on 32 vCPUs (Intel Xeon).", "PBEsol permittivity and Born charges by perturbation theory in VASP, 2 runs (40 atoms): 1,096 to 2,122 s each on 32 vCPUs (AMD EPYC, Intel Xeon).", "r²SCAN+rVV10 forces on displaced atoms in VASP, 6 runs (40 atoms): 861 to 1,436 s each on 32 vCPUs (AMD EPYC).", "r²SCAN+rVV10 relaxation under constant forces in VASP, 4 runs (40 atoms): 1,276 to 1,647 s each on 32 vCPUs (AMD EPYC).", "r²SCAN+rVV10 levels on a fine mesh in VASP (40 atoms): 779 s on 32 vCPUs (AMD EPYC).", "PBEsol relaxation under constant forces in VASP, 2 runs (40 atoms): 468 to 471 s each on 32 vCPUs (AMD EPYC, Intel Xeon).", "PBEsol levels on a fine mesh in VASP, 2 runs (40 atoms): 625 to 637 s each on 32 vCPUs (AMD EPYC).", "LDA relaxation in VASP (40 atoms): 425 s on 32 vCPUs (AMD EPYC).", "LDA forces on displaced atoms in VASP, 2 runs (40 atoms): 1,286 to 1,670 s each on 32 vCPUs (AMD EPYC).", "LDA permittivity and Born charges by perturbation theory in VASP (40 atoms): 1,673 s on 32 vCPUs (AMD EPYC).", "LDA relaxation under constant forces in VASP, 2 runs (40 atoms): 442 to 552 s each on 32 vCPUs (AMD EPYC, Intel Xeon).", "LDA levels on a fine mesh in VASP (40 atoms): 667 s on 32 vCPUs (AMD EPYC).", "HSE06 single point in VASP, 3 runs (20 to 40 atoms): 238 to 972 s each on 32 vCPUs (AMD EPYC).", "dielectric-dependent hybrid single point in VASP (40 atoms): 734 s on 32 vCPUs (Intel Xeon).", "PBEsol relaxation in VASP, 4 runs (20 atoms): 72 to 316 s each on 16 vCPUs (AMD EPYC).", "PBEsol forces on displaced atoms in VASP, 4 runs (20 atoms): 243 to 1,289 s each on 16 vCPUs (AMD EPYC, Intel Xeon).", "r²SCAN+rVV10 relaxation in VASP, 3 runs (20 atoms): 293 to 1,237 s each on 16 vCPUs (AMD EPYC).", "PBEsol permittivity and Born charges by perturbation theory in VASP, 2 runs (20 atoms): 324 to 1,308 s each on 16 vCPUs (AMD EPYC).", "r²SCAN+rVV10 forces on displaced atoms in VASP, 5 runs (20 atoms): 353 to 840 s each on 16 vCPUs (AMD EPYC, Intel Xeon).", "LDA relaxation in VASP, 2 runs (20 atoms): 111 to 856 s each on 16 vCPUs (AMD EPYC).", "LDA forces on displaced atoms in VASP, 3 runs (20 atoms): 135 to 312 s each on 16 vCPUs (AMD EPYC, Intel Xeon).", "PBEsol levels on a fine mesh in VASP, 2 runs (20 atoms): 95 to 176 s each on 16 vCPUs (AMD EPYC)."]}